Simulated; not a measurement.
{"what": "One H atom of 25 eV hits bare MgO(100), along the normal, as an ion from a plasma would", "aimed_at": "a point 0.1 Å from the highest Mg atom", "series": "Other records change one of the energy, the projectile, the angle, the aim and the surface.", "method": "Born–Oppenheimer dynamics on r²SCAN forces from plane-wave PAW DFT in VASP, at a cutoff of 400 eV, with the PAW files Mg_pv, O_GW_new and H_GW, the Γ point, Gaussian smearing of 0.08 eV and no dipole correction. Our script moved the atoms by velocity Verlet, with a varying time step. The slab was relaxed in r²SCAN, to forces of 0.03 eV/Å, and starts at rest, with no thermal or zero-point motion. The H arrives as a neutral atom with 25 eV far from the surface, and stands for an ion that has been neutralised on its way in. It starts spin-polarised, and the total spin is free to change. The atoms at the slab's back are on weak springs, with friction and a mass of at least 16 daltons, so that they take up the shock as a deep solid would. Atoms over 4.7 Å to the side of the first contact have a weaker friction, which takes up what would have spread sideways, unless the projectile has touched them or they're off their sites. Spin-polarised states are tried as atoms come loose. They're also tried every 70 steps while a bond is broken. If a trial's state is lower, and the atom or group that gains the moment is loose, that gets the difference back as motion, having been pulled back by too high a state. Otherwise the difference is lost. Whatever comes clear of the slab is taken out of the cell, and its energy is corrected for the rest of its way by calculating it and the slab apart. The run ends 60 fs after the last atom had 1 eV or was on its way out, or at a limit of time or steps. It goes on for up to 510 fs after the hardest collision while a halogen, or a projectile heavier than He, is driven in and most of the energy is potential, since it may then rebound. If a bond has changed, an atom other than H is over 2 Å from its place, or the slab has gained or lost an atom, it's then relaxed with its back held, which is a sudden quench.", "surface": "The slab was cut from the bulk crystal, with 3 planes, of which the lowest is held. Its back is bare and relaxed. For this impact it was thickened by 6.2 Å of its crystal. The cell is Mg₉₆O₉₆, over 141 Å², and 10.5 Å thick. Here only 32 atoms count as its back, and the rest are free.", "known_errors": "This is one trajectory, and no yield or mean. The first collision changes smoothly with the aim and the energy, but what leaves and what damage stays can change wholly with a shift of a few tenths of an Å, as a real surface's vibrations would bring. The surface is undamaged, where one under a plasma is soon disordered. The electrons stay in their ground state, so an ion's neutralisation energy and any heating of the electrons are left out. Along the part of its path that lies no more than 1 Å outside the slab, Lindhard and Scharff's formula puts the projectile's loss to them at 0.3 eV (1% of its energy), which is only a rough guide for so slow an atom, and ignores the slab's gap, which should lessen it. The usual cells' sizes and frictions were tested with the learned potential NEP89 and a ZBL repulsion, on 780 impacts of Ar at 25 to 75 eV on 13 surfaces, against cells of about 800 to 1,500 atoms, which for the amorphous ones were wider but no deeper. The projectile's fate was the same in 97%, and the energy that it kept differed by a mean 0.4% of the impact's. Where either cell lost an atom off its top, both lost as many in about 70%. The counts of broken bonds differed by 28% of their mean. This sort of impact hasn't been checked against measurements.", "depths": "Depths count down from the host's top, which is the highest atom of its own elements in the slab at rest, outside any loose molecule, and are negative above that. Bonds are judged by distance.", "first_atoms_near_the_line_of_flight_in_r²SCAN": [{"atom": "Mg", "depth_Å": 0.04, "off_the_line_by_Å": 0.1, "bonded_to": "5 O", "its_shortest_bond_Å": 2.06, "Bader_charge_e": 1.73}, {"atom": "O", "depth_Å": 2.11, "off_the_line_by_Å": 0.09, "bonded_to": "6 Mg", "its_shortest_bond_Å": 2.06, "Bader_charge_e": -1.73}, {"atom": "Mg", "depth_Å": 4.2, "off_the_line_by_Å": 0.1, "bonded_to": "6 O", "its_shortest_bond_Å": 2.09, "Bader_charge_e": 1.73}, {"atom": "O", "depth_Å": 6.3, "off_the_line_by_Å": 0.09, "bonded_to": "6 Mg", "its_shortest_bond_Å": 2.09, "Bader_charge_e": -1.73}], "outcome_in_r²SCAN": "The H is reflected, and keeps 21.62 eV (86.5% of its energy). Nothing else leaves within 84 fs. No bond is left broken or new.", "the_trajectory_in_r²SCAN": {"fs": 84, "steps": 103, "the_projectile's_greatest_depth_Å": -0.61, "its_closest_approaches_Å": {"Mg": 0.68, "O": 2.02}, "what_came_clear": [{"what": "H", "through": "the top", "clear_after_fs": 10, "kinetic_energy_far_away_eV": 21.62, "degrees_from_the_normal": 26, "turned_by_degrees": 154, "cost_of_the_rest_of_its_way_when_taken_out_eV": 0.04}], "greatest_kinetic_energy_of_one_of_the_slab's_atoms_eV": {"Mg": {"in_the_trajectory": 3.41, "from_a_head-on_collision_of_two_free_atoms": 3.82}, "O": {"in_the_trajectory": 1.04, "from_a_head-on_collision_of_two_free_atoms": 5.58}}, "where_the_energy_is_at_the_end_eV": {"the_motion_of_all_that_left": 21.62, "the_motion_of_all_that_stayed": 1.58, "potential_energy": 1.95, "taken_up_by_friction": 0.02, "lost_in_changes_of_electronic_state": 0.0, "lost_by_the_total's_error": -0.17}, "some_steps": {"columns": ["fs", "the projectile's depth, Å", "its kinetic energy, eV", "its nearest atom, Å", "the slab's kinetic energy, eV", "the potential energy, eV"], "rows": [[0.1, -3.31, 25.04, "Mg 3.35", 0.0, -0.04], [1.0, -2.68, 25.1, "Mg 2.72", 0.0, -0.09], [1.9, -2.05, 25.12, "Mg 2.09", 0.0, -0.13], [2.9, -1.42, 24.11, "Mg 1.47", 0.0, 0.88], [3.9, -0.8, 13.18, "Mg 0.85", 0.07, 11.72], [4.4, -0.61, 0.89, "Mg 0.68", 0.76, 23.62], [5.6, -0.95, 17.49, "Mg 1.11", 3.15, 4.4], [6.6, -1.52, 21.57, "Mg 1.80", 3.41, 0.11], [7.6, -2.09, 21.75, "Mg 2.48", 3.32, 0.02], [8.5, -2.66, 21.69, "O 2.89", 3.2, 0.22], [9.5, -3.22, 21.65, "O 3.37", 3.03, 0.43], [51.0, null, null, null, 1.81, 1.72]]}}, "the_hardest_collision": {"about": "The step with the greatest force on the projectile, before anything had left. Its potential energy counts from the slab at rest and the projectile far away, and is a single point in each method on r²SCAN's structures.", "fs": 4.4, "depth_Å": -0.61, "nearest_atom": "Mg", "distance_Å": 0.68, "the_projectile's_kinetic_energy_eV": 0.89, "potential_energy_eV": {"r²SCAN": 23.61, "r²SCAN+rVV10": 23.57, "PBEsol": 23.29, "RPBE": 23.77}, "the_methods'_spread": "0.48 eV, which is 2% of the impact's energy"}, "starting_structure": {"about": "36 atoms at and beneath the first contact, relaxed in r²SCAN. All places are in Cartesian Å, with x and y from the aim, and z from the host's top. The line of flight crosses x = y = 0 at z = -0.04.", "cell": [[11.866, 0.0, 0.0], [0.0, 11.866, 0.0], [0.0, 0.0, 24.5]], "r²SCAN_gap_on_these_k-points_eV": 4.3, "atoms": ["O 1.40 1.46 0.00", "O 1.40 -1.51 0.00", "O -1.57 1.46 0.00", "O -1.57 -1.51 0.00", "O 4.37 1.46 0.00", "O 4.37 -1.51 0.00", "O 1.40 4.42 0.00", "O 1.40 -4.48 0.00", "O -1.57 4.42 0.00", "Mg -0.09 -0.03 -0.04", "Mg 2.87 -0.03 -0.04", "Mg -0.09 2.93 -0.04", "Mg -0.09 -3.00 -0.04", "Mg -3.06 -0.03 -0.04", "Mg 2.87 2.93 -0.04", "Mg 2.87 -3.00 -0.04", "Mg -3.06 2.93 -0.04", "Mg -3.06 -3.00 -0.04", "Mg 1.39 1.45 -2.10", "Mg 1.39 -1.52 -2.10", "Mg -1.57 1.45 -2.10", "Mg -1.57 -1.52 -2.10", "O -0.09 -0.03 -2.11", "O 2.88 -0.03 -2.11", "O -0.09 2.94 -2.11", "O -0.09 -3.00 -2.11", "O -3.05 -0.03 -2.11", "O 2.88 2.94 -2.11", "O 2.88 -3.00 -2.11", "O -3.05 2.94 -2.11", "O -3.05 -3.00 -2.11", "Mg -0.09 -0.03 -4.20", "O 1.40 1.46 -4.19", "O 1.40 -1.51 -4.19", "O -1.57 1.46 -4.19", "O -1.57 -1.51 -4.19"]}, "run_times": ["r²SCAN relaxation in VASP (192 atoms): 1,976 s on 32 vCPUs (AMD EPYC).", "single points of a free atom or molecule in VASP, in several spin states (r²SCAN) (1 atoms): 30 s on 16 vCPUs (AMD EPYC).", "a leg of a r²SCAN trajectory in VASP, 2 runs (193 atoms): 5,837 to 7,347 s each on 32 vCPUs (AMD EPYC, Intel Xeon).", "single points in VASP (r²SCAN, r²SCAN+rVV10, PBEsol, RPBE), 2 runs (192 to 193 atoms): 692 to 1,125 s each on 32 vCPUs (AMD EPYC).", "single points of a free atom or molecule in VASP, in several spin states (r²SCAN, r²SCAN+rVV10, PBEsol, RPBE) (1 atoms): 65 s on 16 vCPUs (AMD EPYC).", "r²SCAN single point in VASP, with Bader's charges by critic2 (192 atoms): 339 s on 32 vCPUs (AMD EPYC)."]}